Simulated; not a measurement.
{"series": "Adsorption of CF2 on AlN(10-10)", "what_changes": "how the surface is ended", "about": "These values are gathered from the members' own records, and the series may have further members that aren't given here. A pair of members is compared in the methods that have both. The methods disagree on it if two put it in opposite orders, each by more than any stated margin, and it's otherwise too close to tell if one is within that margin. Signs are counted likewise. A percentage is null where the mean size is within the margin. Agreement between methods doesn't show that they're right.", "quantities": [{"quantity": "adsorption energy, in eV", "methods_and_checks": ["Plane-wave PAW DFT, with one adsorbate in a periodic slab's cell. A learned potential proposed the poses, r²SCAN+rVV10 relaxed the best, and the other functionals took its lowest structure, which they relaxed again on metals and left as it was elsewhere, so another form may be lower in them. Each value is for the lowest structure found in which the adsorbate stays whole, counted from the clean slab and the free adsorbate, and is negative for binding. A member that reacted in every start, or in effect in its lowest structure, is missing. Reactions weren't searched for and no barrier was calculated, so a member with no remark on a lower product may be only metastable too. Members can also differ in their cell, as each one's coverage shows, and unlike surfaces in their slab's thickness and in how fully they're ended."], "members": [{"member": "bare AlN(10-10)", "note": "1.1 per nm²; C bonded to the surface's N at 1.50 Å; the search also met a lower product of a reaction, at -5.14 eV in r²SCAN+rVV10; its class is unchecked against measurements", "r²SCAN+rVV10": -2.72, "rev-vdW-DF2": -2.59, "RPBE-D3": -2.36, "HSE06-D3": -2.72, "ωB97M-V": -2.53}, {"member": "AlN(10-10), with one F on each top Al and one H on each top N", "note": "1.1 per nm²; no bond to the surface; the search also met a lower product of a reaction, at -0.52 eV in r²SCAN+rVV10; its class is unchecked against measurements", "r²SCAN+rVV10": -0.43, "rev-vdW-DF2": -0.35, "RPBE-D3": -0.31, "HSE06-D3": -0.38, "ωB97M-V": -0.41}, {"member": "AlN(10-10), with one NH₂ on each top Al and one H on each top N", "note": "1.1 per nm²; C bonded to the surface's N at 1.52 Å, hydrogen-bonded; the search also met a lower product of a reaction, at -3.10 eV in r²SCAN+rVV10; its class is unchecked against measurements", "r²SCAN+rVV10": -1.2, "rev-vdW-DF2": -1.1, "RPBE-D3": -0.95, "HSE06-D3": -1.14, "ωB97M-V": -0.93}, {"member": "AlN(10-10), with one OH on each top Al and one H on each top N", "note": "1.1 per nm²; C bonded to the surface's O at 1.54 Å, hydrogen-bonded; counted from a metastable form of the clean slab; the search also met a lower product of a reaction, at -1.52 eV in r²SCAN+rVV10; its class is unchecked against measurements", "r²SCAN+rVV10": -0.48, "rev-vdW-DF2": -0.43, "RPBE-D3": -0.18, "HSE06-D3": -0.45, "ωB97M-V": -0.23}], "agreement": {"margin": 0.05, "all methods": {"on_each_member's_sign": {"agree": 4, "disagree": 0}, "on_each_pair's_order": {"agree": 5, "disagree": 1}}, "rev-vdW-DF2 against r²SCAN+rVV10": {"on_each_member's_sign": {"agree": 4, "disagree": 0}, "on_each_pair's_order": {"agree": 5, "disagree": 0, "too_close_to_tell": 1}, "mean_difference": 0.09, "mean_absolute_difference_as_percent_of_the_mean_size": 7.5, "mean_absolute_difference_in_changes_between_members_as_percent_of_their_mean_size": 3.4}, "RPBE-D3 against r²SCAN+rVV10": {"on_each_member's_sign": {"agree": 4, "disagree": 0}, "on_each_pair's_order": {"agree": 5, "disagree": 0, "too_close_to_tell": 1}, "mean_difference": 0.258, "mean_absolute_difference_as_percent_of_the_mean_size": 21.3, "mean_absolute_difference_in_changes_between_members_as_percent_of_their_mean_size": 10.1}, "HSE06-D3 against r²SCAN+rVV10": {"on_each_member's_sign": {"agree": 4, "disagree": 0}, "on_each_pair's_order": {"agree": 5, "disagree": 0, "too_close_to_tell": 1}, "mean_difference": 0.035, "mean_absolute_difference_as_percent_of_the_mean_size": 2.9, "mean_absolute_difference_in_changes_between_members_as_percent_of_their_mean_size": 2.6}, "ωB97M-V against r²SCAN+rVV10": {"on_each_member's_sign": {"agree": 4, "disagree": 0}, "on_each_pair's_order": {"agree": 5, "disagree": 0, "too_close_to_tell": 1}, "mean_difference": 0.183, "mean_absolute_difference_as_percent_of_the_mean_size": 15.1, "mean_absolute_difference_in_changes_between_members_as_percent_of_their_mean_size": 10.7}}}]}